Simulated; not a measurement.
{"series": "Clusters of 6 atoms on bare MgO(100)", "what_changes": "the metal", "about": "These values are gathered from the members' own records, and the series may have further members that aren't given here. A pair of members is compared in the methods that have both. The methods disagree on it if two put it in opposite orders, each by more than any stated margin, and it's otherwise too close to tell if one is within that margin. Signs are counted likewise. A percentage is null where the mean size is within the margin. Agreement between methods doesn't show that they're right.", "quantities": [{"quantity": "heaped less flat, for the whole cluster (positive if flat is lower), in eV", "methods_and_checks": ["Slab DFT in our DFT code, on the lowest flat and heaped clusters that a search with learned potentials and DFT found. Each semilocal method relaxed those, and any hybrid's or VASP's values are single points. A positive binding is a gain. One that breaks or much stretches a bond of the slab counts as reacted, and is used only where no other was found, or where most clusters react. A cluster is heaped if an atom sits on top of others, or stands over 1.2 Å above one and clearly further from the slab, so an upright one counts. Any other is called flat, and can be tilted, puckered or even three-dimensional. Either may be a saddle. This method missed our own marks against measurements. In r²SCAN+rVV10, dimers' binding on metals had a median error of 47% (0.09 eV; always guessing the measured median gives 34%), too strong in 6 of 14, with the right sign in 10 of 11 changes over 0.1 eV. Lone atoms' binding, nearly all on metals, had a median error of 26% (0.53 eV; always guessing the measured median gives 15%), too strong in 21 of 26, with the right sign in 48 of 62 changes over 0.1 eV. Whether the flat cluster of six is the lower gave the observed wetting in 50 of 59 pairs, and wrongly said 'wets' in 9 and 'does not wet' in 0, while guessing that metals alone are wetted gets 50. No nitride, silica or passivated face was among these. The search can miss a form's lowest cluster, and the slab, its mesh or a sheet's cell can be too small. A search of twice the effort from another seed, on 25 random pairs whose surface mostly stays intact, ended over 0.1 eV lower for 8 of 129 structures and as much higher for 1 (by at most 1.2 eV, or 11% of that one's binding against free atoms). It found 6 forms that the first hadn't, and missed 3. With a denser mesh (and a metal one layer thicker) or a wider sheet, the binding per atom of 12 clusters of four against free atoms moved by at most 0.09 eV (2%). Heaped less flat moved by at most 0.11 eV (10% of its mean size), but for one case whose new search missed the lowest heap, by 2.0 eV."], "members": [{"member": "Ag", "r²SCAN+rVV10": 0.04, "PBEsol": 0.01, "rev-vdW-DF2": 0.07, "HSE06+D3(BJ)": 0.13}, {"member": "Al", "note": "Its own record lists doubts.", "r²SCAN+rVV10": 0.01, "PBEsol": 0.08, "rev-vdW-DF2": 0.14, "HSE06+D3(BJ)": 0.15}, {"member": "Au", "note": "Its flat form's atoms differ in height by 1.0 Å, so that form isn't a level layer. Its own record lists doubts.", "r²SCAN+rVV10": -0.17, "PBEsol": -0.44, "rev-vdW-DF2": -0.24, "HSE06+D3(BJ)": 0.15}, {"member": "Bi", "note": "Its flat form's atoms differ in height by 0.8 Å, so that form isn't a level layer.", "r²SCAN+rVV10": -1.56, "PBEsol": -1.68, "rev-vdW-DF2": -1.55, "HSE06+D3(BJ)": -1.46}, {"member": "Co", "note": "Its flat form's atoms differ in height by 1.1 Å, so that form isn't a level layer.", "r²SCAN+rVV10": -1.25, "rev-vdW-DF2": -1.26, "HSE06+D3(BJ)": -1.04}, {"member": "Cu", "note": "Its flat form's atoms differ in height by 1.2 Å, so that form isn't a level layer.", "r²SCAN+rVV10": -0.64, "PBEsol": -0.66, "rev-vdW-DF2": -0.39, "HSE06+D3(BJ)": -0.43}, {"member": "Fe", "note": "Its flat form's atoms differ in height by 1.2 Å, so that form isn't a level layer. Its own record lists doubts.", "r²SCAN+rVV10": -1.49, "PBEsol": -1.89, "rev-vdW-DF2": -1.88, "HSE06+D3(BJ)": -0.66}, {"member": "In", "r²SCAN+rVV10": 0.5, "PBEsol": 0.37, "rev-vdW-DF2": 0.36, "HSE06+D3(BJ)": 0.6}, {"member": "Ir", "note": "Its own record lists doubts.", "r²SCAN+rVV10": -2.09, "PBEsol": -2.3, "rev-vdW-DF2": -1.89, "HSE06+D3(BJ)": -2.2}, {"member": "Mg", "note": "Its own record lists doubts.", "r²SCAN+rVV10": 0.23, "PBEsol": 0.09, "rev-vdW-DF2": 0.15, "HSE06+D3(BJ)": 0.37}, {"member": "Mn", "note": "Its own record lists doubts.", "r²SCAN+rVV10": -0.78, "rev-vdW-DF2": -1.35, "HSE06+D3(BJ)": 0.28}, {"member": "Mo", "note": "Its flat form's atoms differ in height by 1.1 Å, so that form isn't a level layer. Its own record lists doubts.", "r²SCAN+rVV10": -1.35, "PBEsol": -1.72, "rev-vdW-DF2": -1.67, "HSE06+D3(BJ)": -0.69}, {"member": "Nb", "note": "Its own record lists doubts.", "r²SCAN+rVV10": -1.08, "PBEsol": -1.28, "rev-vdW-DF2": -1.27, "HSE06+D3(BJ)": -0.88}, {"member": "Ni", "note": "Its flat form's atoms differ in height by 1.1 Å, so that form isn't a level layer. Its own record lists doubts.", "r²SCAN+rVV10": -1.06, "PBEsol": -1.76, "rev-vdW-DF2": -1.47, "HSE06+D3(BJ)": -0.3}, {"member": "Pt", "note": "Its flat form's atoms differ in height by 0.9 Å, so that form isn't a level layer. Its own record lists doubts.", "r²SCAN+rVV10": -1.99, "PBEsol": -2.09, "rev-vdW-DF2": -2.06, "HSE06+D3(BJ)": -1.8}, {"member": "Re", "note": "Its own record lists doubts.", "r²SCAN+rVV10": -2.92, "PBEsol": -3.4, "rev-vdW-DF2": -3.35, "HSE06+D3(BJ)": -2.26}, {"member": "Rh", "note": "Its own record lists doubts.", "r²SCAN+rVV10": -2.15, "PBEsol": -2.47, "rev-vdW-DF2": -2.36, "HSE06+D3(BJ)": -1.53}, {"member": "Ru", "note": "Its flat form's atoms differ in height by 1.1 Å, so that form isn't a level layer. Its own record lists doubts.", "r²SCAN+rVV10": -2.42, "PBEsol": -2.34, "rev-vdW-DF2": -2.2, "HSE06+D3(BJ)": -1.85}, {"member": "Sb", "note": "Its flat form's atoms differ in height by 1.2 Å, so that form isn't a level layer. Its own record lists doubts.", "r²SCAN+rVV10": -1.77, "rev-vdW-DF2": -1.57, "HSE06+D3(BJ)": -1.77}, {"member": "Sn", "note": "Its flat form's atoms differ in height by 1.0 Å, so that form isn't a level layer. Its own record lists doubts.", "r²SCAN+rVV10": -0.86, "PBEsol": -0.95, "rev-vdW-DF2": -0.92, "HSE06+D3(BJ)": -0.61}, {"member": "Ta", "note": "Its flat form's atoms differ in height by 1.0 Å, so that form isn't a level layer. Its own record lists doubts.", "r²SCAN+rVV10": -1.91, "PBEsol": -1.95, "rev-vdW-DF2": -1.89, "HSE06+D3(BJ)": -1.63}, {"member": "Ti", "note": "Its own record lists doubts.", "r²SCAN+rVV10": -0.95, "PBEsol": -1.16, "rev-vdW-DF2": -1.19, "HSE06+D3(BJ)": -0.6}, {"member": "W", "note": "Its flat form's atoms differ in height by 1.1 Å, so that form isn't a level layer. Its own record lists doubts.", "r²SCAN+rVV10": -2.18, "PBEsol": -2.39, "rev-vdW-DF2": -2.38, "HSE06+D3(BJ)": -1.76}, {"member": "Zn", "note": "Its flat form's atoms differ in height by 0.9 Å, so that form isn't a level layer. Its own record lists doubts.", "r²SCAN+rVV10": 0.03, "PBEsol": -0.09, "rev-vdW-DF2": -0.01, "HSE06+D3(BJ)": 0.09}], "agreement": {"margin": 0.05, "all methods": {"on_each_member's_sign": {"agree": 19, "disagree": 3, "too_close_to_tell": 2}, "on_each_pair's_order": {"agree": 222, "disagree": 35, "too_close_to_tell": 19}}, "rev-vdW-DF2 against r²SCAN+rVV10": {"on_each_member's_sign": {"agree": 21, "disagree": 0, "too_close_to_tell": 3}, "on_each_pair's_order": {"agree": 253, "disagree": 12, "too_close_to_tell": 11}, "mean_difference": -0.0988, "mean_absolute_difference_as_percent_of_the_mean_size": 15.3, "mean_absolute_difference_in_changes_between_members_as_percent_of_their_mean_size": 23.5}, "HSE06+D3(BJ) against r²SCAN+rVV10": {"on_each_member's_sign": {"agree": 19, "disagree": 2, "too_close_to_tell": 3}, "on_each_pair's_order": {"agree": 242, "disagree": 20, "too_close_to_tell": 14}, "mean_difference": 0.338, "mean_absolute_difference_as_percent_of_the_mean_size": 28.3, "mean_absolute_difference_in_changes_between_members_as_percent_of_their_mean_size": 30.5}, "PBEsol against r²SCAN+rVV10": {"on_each_member's_sign": {"agree": 18, "disagree": 0, "too_close_to_tell": 3}, "on_each_pair's_order": {"agree": 197, "disagree": 3, "too_close_to_tell": 10}, "mean_difference": -0.191, "mean_absolute_difference_as_percent_of_the_mean_size": 16.8, "mean_absolute_difference_in_changes_between_members_as_percent_of_their_mean_size": 17.9}}}, {"quantity": "binding per atom, against lone adatoms, in eV", "methods_and_checks": ["Slab DFT in our DFT code, on the lowest flat and heaped clusters that a search with learned potentials and DFT found. Each semilocal method relaxed those, and any hybrid's or VASP's values are single points. A positive binding is a gain. One that breaks or much stretches a bond of the slab counts as reacted, and is used only where no other was found, or where most clusters react. A cluster is heaped if an atom sits on top of others, or stands over 1.2 Å above one and clearly further from the slab, so an upright one counts. Any other is called flat, and can be tilted, puckered or even three-dimensional. Either may be a saddle. This method missed our own marks against measurements. In r²SCAN+rVV10, dimers' binding on metals had a median error of 47% (0.09 eV; always guessing the measured median gives 34%), too strong in 6 of 14, with the right sign in 10 of 11 changes over 0.1 eV. Lone atoms' binding, nearly all on metals, had a median error of 26% (0.53 eV; always guessing the measured median gives 15%), too strong in 21 of 26, with the right sign in 48 of 62 changes over 0.1 eV. Whether the flat cluster of six is the lower gave the observed wetting in 50 of 59 pairs, and wrongly said 'wets' in 9 and 'does not wet' in 0, while guessing that metals alone are wetted gets 50. No nitride, silica or passivated face was among these. The search can miss a form's lowest cluster, and the slab, its mesh or a sheet's cell can be too small. A search of twice the effort from another seed, on 25 random pairs whose surface mostly stays intact, ended over 0.1 eV lower for 8 of 129 structures and as much higher for 1 (by at most 1.2 eV, or 11% of that one's binding against free atoms). It found 6 forms that the first hadn't, and missed 3. With a denser mesh (and a metal one layer thicker) or a wider sheet, the binding per atom of 12 clusters of four against free atoms moved by at most 0.09 eV (2%). Heaped less flat moved by at most 0.11 eV (10% of its mean size), but for one case whose new search missed the lowest heap, by 2.0 eV."], "members": [{"member": "Ag", "r²SCAN+rVV10": 1.21, "PBEsol": 1.29, "rev-vdW-DF2": 1.16, "HSE06+D3(BJ)": 1.15}, {"member": "Al", "note": "Its own record lists doubts.", "r²SCAN+rVV10": 1.17, "PBEsol": 1.3, "rev-vdW-DF2": 1.13, "HSE06+D3(BJ)": 1.21}, {"member": "Au", "note": "Its flat form's atoms differ in height by 1.0 Å, so that form isn't a level layer. Its own record lists doubts.", "r²SCAN+rVV10": 1.25, "PBEsol": 1.42, "rev-vdW-DF2": 1.25, "HSE06+D3(BJ)": 1.23}, {"member": "Bi", "note": "Its flat form's atoms differ in height by 0.8 Å, so that form isn't a level layer.", "r²SCAN+rVV10": 1.71, "PBEsol": 1.93, "rev-vdW-DF2": 1.84, "HSE06+D3(BJ)": 1.7}, {"member": "Co", "note": "Its flat form's atoms differ in height by 1.1 Å, so that form isn't a level layer.", "r²SCAN+rVV10": 1.32, "PBEsol": 2.15, "rev-vdW-DF2": 1.87, "HSE06+D3(BJ)": 0.9}, {"member": "Cu", "note": "Its flat form's atoms differ in height by 1.2 Å, so that form isn't a level layer.", "r²SCAN+rVV10": 1.31, "PBEsol": 1.43, "rev-vdW-DF2": 1.27, "HSE06+D3(BJ)": 1.19}, {"member": "Fe", "note": "Its flat form's atoms differ in height by 1.2 Å, so that form isn't a level layer. Its own record lists doubts.", "r²SCAN+rVV10": 1.21, "PBEsol": 1.92, "rev-vdW-DF2": 1.66, "HSE06+D3(BJ)": 0.61}, {"member": "In", "r²SCAN+rVV10": 1.12, "PBEsol": 1.24, "rev-vdW-DF2": 1.09, "HSE06+D3(BJ)": 1.15}, {"member": "Ir", "note": "Its own record lists doubts.", "r²SCAN+rVV10": 2.74, "PBEsol": 3.17, "rev-vdW-DF2": 2.88, "HSE06+D3(BJ)": 2.36}, {"member": "Mg", "note": "Its own record lists doubts.", "r²SCAN+rVV10": 0.38, "PBEsol": 0.35, "rev-vdW-DF2": 0.21, "HSE06+D3(BJ)": 0.36}, {"member": "Mn", "note": "Its own record lists doubts.", "r²SCAN+rVV10": 0.91, "PBEsol": 1.33, "rev-vdW-DF2": 1.08, "HSE06+D3(BJ)": 0.63}, {"member": "Mo", "note": "Its flat form's atoms differ in height by 1.1 Å, so that form isn't a level layer. Its own record lists doubts.", "r²SCAN+rVV10": 2.55, "PBEsol": 3.8, "rev-vdW-DF2": 3.52, "HSE06+D3(BJ)": 2.24}, {"member": "Nb", "note": "Its own record lists doubts.", "r²SCAN+rVV10": 2.73, "PBEsol": 3.59, "rev-vdW-DF2": 3.37, "HSE06+D3(BJ)": 2.64}, {"member": "Ni", "note": "Its flat form's atoms differ in height by 1.1 Å, so that form isn't a level layer. Its own record lists doubts.", "r²SCAN+rVV10": 1.52, "PBEsol": 1.51, "rev-vdW-DF2": 1.35, "HSE06+D3(BJ)": 1.12}, {"member": "Pt", "note": "Its flat form's atoms differ in height by 0.9 Å, so that form isn't a level layer. Its own record lists doubts.", "r²SCAN+rVV10": 1.48, "PBEsol": 1.59, "rev-vdW-DF2": 1.45, "HSE06+D3(BJ)": 1.18}, {"member": "Re", "note": "Its own record lists doubts.", "r²SCAN+rVV10": 3.64, "PBEsol": 4.39, "rev-vdW-DF2": 4.1, "HSE06+D3(BJ)": 3.27}, {"member": "Rh", "note": "Its own record lists doubts.", "r²SCAN+rVV10": 2.08, "PBEsol": 2.4, "rev-vdW-DF2": 2.22, "HSE06+D3(BJ)": 1.58}, {"member": "Ru", "note": "Its flat form's atoms differ in height by 1.1 Å, so that form isn't a level layer. Its own record lists doubts.", "r²SCAN+rVV10": 2.68, "PBEsol": 3.34, "rev-vdW-DF2": 3.1, "HSE06+D3(BJ)": 2.08}, {"member": "Sb", "note": "Its flat form's atoms differ in height by 1.2 Å, so that form isn't a level layer. Its own record lists doubts.", "r²SCAN+rVV10": 1.71, "PBEsol": 1.91, "rev-vdW-DF2": 1.82, "HSE06+D3(BJ)": 1.69}, {"member": "Sn", "note": "Its flat form's atoms differ in height by 1.0 Å, so that form isn't a level layer. Its own record lists doubts.", "r²SCAN+rVV10": 1.36, "PBEsol": 1.64, "rev-vdW-DF2": 1.52, "HSE06+D3(BJ)": 1.4}, {"member": "Ta", "note": "Its flat form's atoms differ in height by 1.0 Å, so that form isn't a level layer. Its own record lists doubts.", "r²SCAN+rVV10": 3.54, "PBEsol": 3.99, "rev-vdW-DF2": 3.7, "HSE06+D3(BJ)": 3.29}, {"member": "Ti", "note": "Its own record lists doubts.", "r²SCAN+rVV10": 1.49, "PBEsol": 2.03, "rev-vdW-DF2": 1.79, "HSE06+D3(BJ)": 1.1}, {"member": "W", "note": "Its flat form's atoms differ in height by 1.1 Å, so that form isn't a level layer. Its own record lists doubts.", "r²SCAN+rVV10": 3.54, "PBEsol": 4.21, "rev-vdW-DF2": 3.9, "HSE06+D3(BJ)": 3.12}, {"member": "Zn", "note": "Its flat form's atoms differ in height by 0.9 Å, so that form isn't a level layer. Its own record lists doubts.", "r²SCAN+rVV10": 0.35, "PBEsol": 0.39, "rev-vdW-DF2": 0.17}]}, {"quantity": "energy per atom over the bulk metal, in eV", "methods_and_checks": ["Slab DFT in our DFT code, on the lowest flat and heaped clusters that a search with learned potentials and DFT found. Each semilocal method relaxed those, and any hybrid's or VASP's values are single points. A positive binding is a gain. One that breaks or much stretches a bond of the slab counts as reacted, and is used only where no other was found, or where most clusters react. A cluster is heaped if an atom sits on top of others, or stands over 1.2 Å above one and clearly further from the slab, so an upright one counts. Any other is called flat, and can be tilted, puckered or even three-dimensional. Either may be a saddle. This method missed our own marks against measurements. In r²SCAN+rVV10, dimers' binding on metals had a median error of 47% (0.09 eV; always guessing the measured median gives 34%), too strong in 6 of 14, with the right sign in 10 of 11 changes over 0.1 eV. Lone atoms' binding, nearly all on metals, had a median error of 26% (0.53 eV; always guessing the measured median gives 15%), too strong in 21 of 26, with the right sign in 48 of 62 changes over 0.1 eV. Whether the flat cluster of six is the lower gave the observed wetting in 50 of 59 pairs, and wrongly said 'wets' in 9 and 'does not wet' in 0, while guessing that metals alone are wetted gets 50. No nitride, silica or passivated face was among these. The search can miss a form's lowest cluster, and the slab, its mesh or a sheet's cell can be too small. A search of twice the effort from another seed, on 25 random pairs whose surface mostly stays intact, ended over 0.1 eV lower for 8 of 129 structures and as much higher for 1 (by at most 1.2 eV, or 11% of that one's binding against free atoms). It found 6 forms that the first hadn't, and missed 3. With a denser mesh (and a metal one layer thicker) or a wider sheet, the binding per atom of 12 clusters of four against free atoms moved by at most 0.09 eV (2%). Heaped less flat moved by at most 0.11 eV (10% of its mean size), but for one case whose new search missed the lowest heap, by 2.0 eV."], "members": [{"member": "Ag", "r²SCAN+rVV10": 1.21, "PBEsol": 1.17, "rev-vdW-DF2": 1.04}, {"member": "Al", "note": "Its own record lists doubts.", "r²SCAN+rVV10": 1.09, "PBEsol": 1.1, "rev-vdW-DF2": 0.97}, {"member": "Au", "note": "Its flat form's atoms differ in height by 1.0 Å, so that form isn't a level layer. Its own record lists doubts.", "r²SCAN+rVV10": 1.22, "PBEsol": 1.14, "rev-vdW-DF2": 1.04}, {"member": "Co", "note": "Its flat form's atoms differ in height by 1.1 Å, so that form isn't a level layer.", "r²SCAN+rVV10": 1.97, "PBEsol": 2.12, "rev-vdW-DF2": 1.98}, {"member": "Cu", "note": "Its flat form's atoms differ in height by 1.2 Å, so that form isn't a level layer.", "r²SCAN+rVV10": 1.46, "PBEsol": 1.41, "rev-vdW-DF2": 1.29}, {"member": "Fe", "note": "Its flat form's atoms differ in height by 1.2 Å, so that form isn't a level layer. Its own record lists doubts.", "r²SCAN+rVV10": 1.97, "PBEsol": 2.07, "rev-vdW-DF2": 1.93}, {"member": "Ir", "note": "Its own record lists doubts.", "r²SCAN+rVV10": 2.76, "PBEsol": 2.8, "rev-vdW-DF2": 2.65}, {"member": "Mg", "note": "Its own record lists doubts.", "r²SCAN+rVV10": 0.89, "PBEsol": 0.9, "rev-vdW-DF2": 0.8}, {"member": "Mo", "note": "Its flat form's atoms differ in height by 1.1 Å, so that form isn't a level layer. Its own record lists doubts.", "r²SCAN+rVV10": 2.8, "PBEsol": 2.73, "rev-vdW-DF2": 2.64}, {"member": "Nb", "note": "Its own record lists doubts.", "r²SCAN+rVV10": 2.37, "PBEsol": 2.37, "rev-vdW-DF2": 2.32}, {"member": "Ni", "note": "Its flat form's atoms differ in height by 1.1 Å, so that form isn't a level layer. Its own record lists doubts.", "r²SCAN+rVV10": 1.79, "PBEsol": 1.85, "rev-vdW-DF2": 1.72}, {"member": "Pt", "note": "Its flat form's atoms differ in height by 0.9 Å, so that form isn't a level layer. Its own record lists doubts.", "r²SCAN+rVV10": 1.92, "PBEsol": 1.94, "rev-vdW-DF2": 1.8}, {"member": "Re", "note": "Its own record lists doubts.", "r²SCAN+rVV10": 3.18, "PBEsol": 3.16, "rev-vdW-DF2": 3.03}, {"member": "Rh", "note": "Its own record lists doubts.", "r²SCAN+rVV10": 2.19, "PBEsol": 2.3, "rev-vdW-DF2": 2.17}, {"member": "Ru", "note": "Its flat form's atoms differ in height by 1.1 Å, so that form isn't a level layer. Its own record lists doubts.", "r²SCAN+rVV10": 2.66, "PBEsol": 2.75, "rev-vdW-DF2": 2.62}, {"member": "Ta", "note": "Its flat form's atoms differ in height by 1.0 Å, so that form isn't a level layer. Its own record lists doubts.", "r²SCAN+rVV10": 2.81, "PBEsol": 2.73, "rev-vdW-DF2": 2.65}, {"member": "Ti", "note": "Its own record lists doubts.", "r²SCAN+rVV10": 1.85, "PBEsol": 1.87, "rev-vdW-DF2": 1.81}, {"member": "W", "note": "Its flat form's atoms differ in height by 1.1 Å, so that form isn't a level layer. Its own record lists doubts.", "r²SCAN+rVV10": 3.44, "PBEsol": 3.29, "rev-vdW-DF2": 3.16}, {"member": "Zn", "note": "Its flat form's atoms differ in height by 0.9 Å, so that form isn't a level layer. Its own record lists doubts.", "r²SCAN+rVV10": 1.04, "PBEsol": 1.0, "rev-vdW-DF2": 0.77}], "agreement": {"margin": 0.04, "all methods": {"on_each_member's_sign": {"agree": 19, "disagree": 0}, "on_each_pair's_order": {"agree": 159, "disagree": 1, "too_close_to_tell": 11}}, "PBEsol against r²SCAN+rVV10": {"on_each_member's_sign": {"agree": 19, "disagree": 0}, "on_each_pair's_order": {"agree": 162, "disagree": 1, "too_close_to_tell": 8}, "mean_difference": 0.00421, "mean_absolute_difference_as_percent_of_the_mean_size": 3.0, "mean_absolute_difference_in_changes_between_members_as_percent_of_their_mean_size": 9.9}, "rev-vdW-DF2 against r²SCAN+rVV10": {"on_each_member's_sign": {"agree": 19, "disagree": 0}, "on_each_pair's_order": {"agree": 161, "disagree": 0, "too_close_to_tell": 10}, "mean_difference": -0.117, "mean_absolute_difference_as_percent_of_the_mean_size": 5.8, "mean_absolute_difference_in_changes_between_members_as_percent_of_their_mean_size": 10.3}}}]}